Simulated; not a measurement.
{"formula": "InZrF5", "space_group": "P2_1/c", "property": "Bader charges", "method": {"name": "r²SCAN, with Bader's analysis of the density", "program": "our DFT code", "known_error": "In our tests on over 100 crystals, our DFT code's and VASP's mean charges of an element differed by 0.01 e in the median, and by about 0.3 e at most, in perchlorates, where our DFT code's match a calculation with all the electrons."}, "notes": ["A Bader charge is not an oxidation state: in a salt it's usually smaller, and in an alloy it also counts how the atoms share the space.", "Our own script averages the atoms' charges, and gives any maximum of the density on a bond between two like atoms of a non-metal or metalloid to those atoms.", "The remaining notes are on the crystal's structure and ground state.", "The gap of a halide in r²SCAN is typically 25 to 35% too narrow, by our tests."], "values": {"mean_charges_e": {"In": 0.94, "Zr": 2.91, "F": -0.77}, "mean_basin_volumes_Å3": {"In": 29.0, "Zr": 9.3, "F": 13.6}}, "structure": {"cell": {"a": 7.361, "b": 7.972, "c": 7.894, "beta": 113.61}, "sites": [["In", "4e", 0.0185, 0.0951, 0.3006], ["Zr", "4e", 0.4871, 0.663, 0.662], ["F", "4e", 0.195, 0.7104, 0.5963], ["F", "4e", 0.226, 0.2178, 0.6793], ["F", "4e", 0.324, 0.0086, 0.9395], ["F", "4e", 0.477, 0.7128, 0.929], ["F", "4e", 0.485, 0.5627, 0.2051]], "relaxed_in": "r²SCAN", "starting_structure": "a guess, made by putting other elements into another crystal's structure, and relaxing or resizing it with learned potentials"}, "ground_state": {"method": "r²SCAN", "program": "our DFT code", "energy_above_hull_meV_per_atom": 6, "magnetic_order": "none"}, "run_times": {"this_property": ["Our DFT code, r²SCAN single point with Bader charges (28 atoms, 90 k-points): 17 s on 16 vCPUs (AMD EPYC)."]}}